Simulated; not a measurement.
{"material": "P6₃/mmc Zr(0001) on Cmm2 V₂MoO₈(010)", "family": "metals on semiconductors and insulators", "design": {"substrate": "V2MoO8", "film": "Zr", "fit": 1}, "method": "One abrupt interface between two stoichiometric slabs in vacuum, at 0 K, with the film strained to the substrate. Each crystal was relaxed beforehand in r²SCAN+rVV10 in VASP. The learned potential PET-MAD ranked its faces and endings, and with D3 chose the arrangement, and but for a ferromagnet set the film's thinning and inner displacements and each slab's far face, which DFT holds as they are. r²SCAN+rVV10 in our DFT code (PAW, 480 eV, dipole correction) relaxed up to 6 Å on each side of the interface, and the same atoms of each slab alone, for up to three pairs of endings. The values are those of the pair with the highest work of separation less what its two cuts cost in the potential. Band edges are those of the unstrained bulk crystals in HSE06, plus any spin–orbit shift from r²SCAN in VASP, lined up by the atoms' potentials in each slab's middle, and followed to the interface along any field there.", "check_against_measurements": {"summary": "The barriers were compared with published measurements on 249 pairs, whatever face was measured and with a pair's two barriers related by its measured gap, and were 0.45 eV off for electrons and 0.53 for holes (root mean square), with the largest misses on wide gaps. Their differences between two substrates under one metal beat predicting none, though for electrons only narrowly without the gaps of over 5 eV, but those between two metals on one substrate didn't: they were 0.44 eV off against 0.38, though 70% of those measured at 0.2 eV or more had the right sign. The works were compared with those of 62 pairs, mostly from liquid drops on ceramics or glass and then raised by 28% (the median by which the solid metals' calculated surface energies exceed their liquids' measured surface tensions), and were 0.76 J/m² too high on average, most of all on nitrides, SiC and diamond, and their differences were worse than predicting none (1.04 against 0.54 J/m²). The dipole is unchecked. Where two metals' barriers were calculated to differ by 0.65 eV or more, the measured difference was typically a third of that, so a ranking of metals is the calculation's, and may not hold in real contacts. The 25 electron barriers that were calculated at 0.6 eV or less, with 1.5 eV or more for holes, were 0.5 eV too low on average. About a fifth of the library was added after this comparison: most of its magnets, ordered alloys and semimetals, every crystal of over 24 atoms, and those with Pr, Nd or a noble gas. Eleven electron barriers with those metals, seven of them Cr's, were then 0.77 eV off, or 0.43 without Cr on BN, which was 2.2 eV too low. Three more were stopped unfinished.", "properties": {"electron barrier": {"bar": "missed, with an error in a change of substrate of 0.63 eV, against a bar of 0.40 and 1.31 for predicting no change", "least_change_taken_as_resolved": "0.65 eV"}, "hole barrier": {"bar": "missed, with an error in a change of substrate of 0.80 eV, against a bar of 0.40 and 1.71 for predicting no change", "least_change_taken_as_resolved": "0.8 eV"}}, "failed": {"a barrier's change between two metals on one substrate": "an error of 0.44 eV, against a bar of 0.40 and 0.38 for predicting no change", "work of separation": "an error in a change of 1.04 J/m², against a bar of 0.45 and 0.54 for predicting no change"}}, "warnings": ["Nothing tests whether the two crystals would react, or whether this interface could be grown. Other faces, endings or oxygen contents can give very different values."], "caution": "Some of these results are doubtful; see the notes after them.", "substrate": {"formula": "V2MoO8", "space_group": "Cmm2", "lattice_lengths_A": [3.654, 19.198, 3.999], "face": "(010)", "cells_in_the_ending": 1, "outer_planes_before_relaxing": "O, VO at 0.4 Å, O at 2.1 Å", "hse06_gap_eV": 1.95, "spin_orbit_coupling_included": true, "bare_ionisation_energy_eV": 8.76, "bare_electron_affinity_eV": 6.81}, "film": {"formula": "Zr", "space_group": "P6_3/mmc", "lattice_lengths_A": [3.236, 3.236, 5.14], "face": "(0001)", "cells_in_the_ending": 1, "outer_planes_before_relaxing": "Zr, Zr at 2.6 Å", "bare_work_function_eV": 4.37}, "fit": "8 cells of Zr(0001) on 5 of V₂MoO₈(010), with [1-540] along [201], in 73.1 Å² and 205 atoms; the film is strained by +5.0% and −4.1% in the plane and −0.8% along its normal", "values": {"electron_barrier_eV": -0.18, "hole_barrier_eV": 2.13, "work_of_separation_J_per_m2": 4.84, "shortest_distance_across_A": 2.11, "interface_dipole_eV": -2.27}, "standard_errors": {"electron_barrier_eV": 0.2, "hole_barrier_eV": 0.2}, "definitions": {"electron_barrier_eV": "The substrate's conduction edge less the Fermi level.", "hole_barrier_eV": "The Fermi level less the substrate's valence edge.", "work_of_separation_J_per_m2": "The energy to part the interface into two relaxed slabs, with the film still strained.", "shortest_distance_across_A": "The shortest distance between an atom of the substrate and one of the film.", "interface_dipole_eV": "How far joining raises the film's levels against the substrate's, from where a common vacuum level puts them.", "standard_errors": "Rough allowances for tied endings, a field in a slab or charge in r²SCAN's bands. They aren't statistical, and leave out the method's own error."}, "search": ["the learned potential PET-MAD, with D3's dispersion, relaxed 32 placings, and has a work of separation of 4.77 J/m² for this one", "V₂MoO₈ ends, before relaxing and in one cell of its face, in O, VO at 0.4 Å, O at 2.1 Å", "Zr ends, before relaxing and in one cell of its face, in Zr, Zr at 2.6 Å"], "other_endings": [], "bonding": "shortest distance across 2.11 Å (Zr–O, the film's atom first); contacts within 1.17 times their covalent radii and 0.7 Å of both atoms' shortest: Zr–O 31.5 per nm² at 2.11–2.46 Å, Zr–V 1.4 per nm² at 2.73 Å", "structure": {"cell_A": [[-7.308, 3.999, 0.0], [-3.654, -7.998, 0.0], [0.0, 0.0, 53.76]], "symbols": "O V O O Mo O O O O V O O V O O Mo O O O O V O O V O O Mo O O O O V O O V O O Mo O O O O V O O V O O Mo O O O O V O O V O O Mo O O O O V O O V O O Mo O O O O V O O V O O Mo O O O O V O O V O O Mo O O O O V O O V O O Mo O O O O V O O V O O Mo O O O O V O O V O O Mo O O O O V O O V O O Mo O O O O V O O V O O Mo O O O O V O O V O O Mo O O O O V O Zr Zr Zr Zr Zr Zr Zr Zr Zr Zr Zr Zr Zr Zr Zr Zr Zr Zr Zr Zr Zr Zr Zr Zr Zr Zr Zr Zr Zr Zr Zr Zr Zr Zr Zr Zr Zr Zr Zr Zr", "substrate_atoms": 165, "positions_from_the_learned_potential_A": [[-5.6, -0.55, 7.18], [-3.59, -0.22, 7.58], [-7.37, -2.63, 7.35], [-7.31, -0.4, 9.32], [-7.44, -0.09, 11.19], [-7.39, -2.39, 11.19], [-5.54, -0.47, 11.2], [-3.65, -0.39, 13.06], [-7.31, -2.42, 14.78], [-7.31, -0.03, 14.79], [-5.48, -0.35, 15.19], [-7.31, -0.35, 16.77], [-5.48, -0.03, 17.17], [-5.48, -2.42, 17.18], [-5.48, -0.39, 18.9], [-5.48, -0.1, 20.78], [-5.48, -2.4, 20.78], [-7.31, -0.46, 20.78], [-5.48, -0.39, 22.65], [-5.48, -2.42, 24.38], [-5.48, -0.03, 24.39], [-7.31, -0.35, 24.79], [-5.48, -0.35, 26.37], [-3.65, -0.03, 26.77], [-7.31, -2.42, 26.78], [-7.31, -0.39, 28.5], [-7.3, -0.21, 30.33], [-7.32, -2.51, 30.46], [-5.47, -0.54, 30.36], [-3.77, -0.25, 32.27], [-7.12, -3.4, 35.61], [-6.74, -0.11, 33.86], [-5.47, -0.58, 35.52], [-9.26, -4.55, 7.18], [-7.24, -4.22, 7.58], [-7.37, 1.37, 7.35], [-7.31, 3.6, 9.32], [-0.13, -0.09, 11.19], [-7.39, 1.61, 11.19], [-9.19, -4.47, 11.2], [-7.31, -4.39, 13.06], [-7.31, 1.58, 14.78], [-7.31, 3.97, 14.79], [-9.14, -4.35, 15.19], [-7.31, 3.65, 16.77], [-9.14, -4.03, 17.17], [-5.48, 1.58, 17.18], [-9.14, -4.39, 18.9], [-9.14, -4.1, 20.78], [-5.48, 1.6, 20.78], [-7.31, 3.53, 20.78], [-9.14, -4.39, 22.65], [-5.48, 1.58, 24.38], [-9.14, -4.03, 24.39], [-7.31, 3.65, 24.79], [-9.14, -4.35, 26.37], [-7.31, -4.03, 26.77], [-7.31, 1.58, 26.78], [-7.31, 3.6, 28.5], [-7.3, 3.88, 30.32], [-7.32, 1.48, 30.51], [-9.14, -4.57, 30.58], [-7.23, -4.68, 32.63], [-7.15, 1.64, 34.12], [-6.74, 3.44, 33.97], [-8.8, -5.15, 35.0], [-1.95, -0.55, 7.18], [-7.24, 3.78, 7.58], [-3.72, -2.63, 7.35], [-3.66, -0.4, 9.32], [-3.78, -0.09, 11.19], [-3.74, -2.39, 11.19], [-1.88, -0.47, 11.2], [-7.31, 3.6, 13.06], [-3.65, -2.42, 14.78], [-3.65, -0.03, 14.79], [-1.83, -0.35, 15.19], [-3.65, -0.35, 16.77], [-1.83, -0.03, 17.17], [-1.83, -2.42, 17.18], [-1.83, -0.39, 18.9], [-1.83, -0.1, 20.78], [-1.83, -2.4, 20.78], [-3.65, -0.46, 20.78], [-1.83, -0.39, 22.65], [-1.83, -2.42, 24.38], [-1.83, -0.03, 24.39], [-3.65, -0.35, 24.79], [-1.83, -0.35, 26.37], [-7.31, 3.97, 26.77], [-3.65, -2.42, 26.78], [-3.65, -0.39, 28.5], [-3.64, -0.14, 30.31], [-3.64, -2.46, 30.46], [-1.8, -0.52, 30.49], [-7.29, 3.88, 32.48], [-4.38, -2.2, 34.14], [-4.33, -0.38, 33.82], [-2.21, -1.26, 35.3], [-5.6, -4.55, 7.18], [-3.59, -4.22, 7.58], [-3.72, 1.37, 7.35], [-7.31, -4.4, 9.32], [-7.44, -4.09, 11.19], [-3.74, 1.61, 11.19], [-5.54, -4.47, 11.2], [-3.65, -4.39, 13.06], [-3.65, 1.58, 14.78], [-7.31, -4.03, 14.79], [-5.48, -4.35, 15.19], [-7.31, -4.35, 16.77], [-5.48, -4.03, 17.17], [-5.48, -6.42, 17.18], [-5.48, -4.39, 18.9], [-5.48, -4.1, 20.78], [-5.48, -6.39, 20.78], [-7.31, -4.46, 20.78], [-5.48, -4.39, 22.65], [-5.48, -6.42, 24.38], [-5.48, -4.03, 24.39], [-7.31, -4.35, 24.79], [-5.48, -4.35, 26.37], [-3.65, -4.03, 26.77], [-3.65, 1.58, 26.78], [-7.31, -4.39, 28.5], [-7.31, -4.22, 30.3], [-3.64, 1.58, 30.32], [-5.49, -4.55, 30.53], [-3.67, -4.45, 32.46], [-3.38, 1.07, 34.68], [-7.01, -4.97, 34.23], [-5.12, -5.28, 34.99], [-9.26, -0.55, 7.18], [-7.24, -0.22, 7.58], [-3.72, -6.63, 7.35], [-3.66, -4.4, 9.32], [-3.78, -4.09, 11.19], [-3.74, -6.39, 11.19], [-9.19, -0.47, 11.2], [-7.31, -0.39, 13.06], [-3.65, -6.42, 14.78], [-3.65, -4.03, 14.79], [-9.14, -0.35, 15.19], [-3.65, -4.35, 16.77], [-9.14, -0.03, 17.17], [-9.14, -2.42, 17.18], [-9.14, -0.39, 18.9], [-9.14, -0.1, 20.78], [-9.14, -2.4, 20.78], [-3.65, -4.46, 20.78], [-9.14, -0.39, 22.65], [-9.14, -2.42, 24.38], [-9.14, -0.03, 24.39], [-3.65, -4.35, 24.79], [-9.14, -0.35, 26.37], [-7.31, -0.03, 26.77], [-3.65, -6.42, 26.78], [-3.65, -4.39, 28.5], [-3.65, -4.17, 30.33], [-3.65, -6.42, 30.36], [-9.16, -0.55, 30.48], [-7.2, -0.6, 32.36], [-10.31, -2.95, 35.05], [-4.44, -3.92, 33.84], [-8.16, -0.49, 35.27], [-5.96, -4.5, 46.58], [-5.36, -2.71, 44.17], [-5.96, -4.54, 41.58], [-5.23, -2.6, 39.15], [-5.86, -4.46, 36.94], [-3.68, -2.0, 46.58], [-3.07, -0.21, 44.17], [-3.68, -2.04, 41.58], [-2.94, -0.05, 38.8], [-3.82, -1.93, 36.33], [-1.39, 0.5, 46.58], [-4.44, -5.71, 44.17], [-1.39, 0.46, 41.58], [-4.18, -5.92, 38.92], [-1.44, 0.62, 35.62], [-2.76, -5.0, 46.58], [-2.16, -3.21, 44.17], [-2.76, -5.04, 41.58], [-2.19, -3.35, 38.82], [-2.86, -4.99, 35.88], [-7.79, 1.5, 46.58], [-7.18, 3.29, 44.17], [-7.79, 1.46, 41.58], [-7.33, 3.08, 38.88], [-8.08, 1.53, 36.01], [-9.16, -4.0, 46.58], [-8.55, -2.21, 44.17], [-9.16, -4.04, 41.58], [-8.46, -2.23, 39.19], [-9.11, -3.83, 36.61], [-6.87, -1.5, 46.58], [-6.27, 0.29, 44.17], [-6.87, -1.54, 41.58], [-6.25, 0.3, 39.1], [-6.95, -1.53, 36.67], [-4.59, 1.0, 46.58], [-7.64, -5.21, 44.17], [-4.59, 0.96, 41.58], [-7.75, -5.25, 39.14], [-4.73, 1.21, 36.38]], "relaxed_positions_A": [[-5.6, -0.55, 7.18], [-3.59, -0.22, 7.58], [-7.37, -2.63, 7.35], [-7.31, -0.4, 9.32], [-7.44, -0.09, 11.19], [-7.39, -2.39, 11.19], [-5.54, -0.47, 11.2], [-3.65, -0.39, 13.06], [-7.31, -2.42, 14.78], [-7.31, -0.03, 14.79], [-5.48, -0.35, 15.19], [-7.31, -0.35, 16.77], [-5.48, -0.03, 17.17], [-5.48, -2.42, 17.18], [-5.48, -0.39, 18.9], [-5.48, -0.1, 20.78], [-5.48, -2.4, 20.78], [-7.31, -0.46, 20.78], [-5.48, -0.39, 22.65], [-5.48, -2.42, 24.38], [-5.48, -0.03, 24.39], [-7.31, -0.35, 24.79], [-5.48, -0.35, 26.37], [-3.65, -0.03, 26.77], [-7.31, -2.42, 26.78], [-7.31, -0.39, 28.5], [-7.29, -0.22, 30.34], [-7.3, -2.53, 30.47], [-5.47, -0.59, 30.36], [-3.75, -0.41, 32.34], [-7.49, -3.36, 35.5], [-6.93, -0.23, 33.92], [-5.7, -0.76, 35.44], [-9.26, -4.55, 7.18], [-7.24, -4.22, 7.58], [-7.37, 1.37, 7.35], [-7.31, 3.6, 9.32], [-0.13, -0.09, 11.19], [-7.39, 1.61, 11.19], [-9.19, -4.47, 11.2], [-7.31, -4.39, 13.06], [-7.31, 1.58, 14.78], [-7.31, 3.97, 14.79], [-9.14, -4.35, 15.19], [-7.31, 3.65, 16.77], [-9.14, -4.03, 17.17], [-5.48, 1.58, 17.18], [-9.14, -4.39, 18.9], [-9.14, -4.1, 20.78], [-5.48, 1.6, 20.78], [-7.31, 3.53, 20.78], [-9.14, -4.39, 22.65], [-5.48, 1.58, 24.38], [-9.14, -4.03, 24.39], [-7.31, 3.65, 24.79], [-9.14, -4.35, 26.37], [-7.31, -4.03, 26.77], [-7.31, 1.58, 26.78], [-7.31, 3.6, 28.5], [-7.32, 3.82, 30.34], [-7.3, 1.48, 30.55], [-9.13, -4.59, 30.57], [-6.79, -4.38, 32.75], [-7.53, 1.51, 34.09], [-7.15, 3.31, 33.96], [-9.14, -5.13, 34.6], [-1.95, -0.55, 7.18], [-7.24, 3.78, 7.58], [-3.72, -2.63, 7.35], [-3.66, -0.4, 9.32], [-3.78, -0.09, 11.19], [-3.74, -2.39, 11.19], [-1.88, -0.47, 11.2], [-7.31, 3.6, 13.06], [-3.65, -2.42, 14.78], [-3.65, -0.03, 14.79], [-1.83, -0.35, 15.19], [-3.65, -0.35, 16.77], [-1.83, -0.03, 17.17], [-1.83, -2.42, 17.18], [-1.83, -0.39, 18.9], [-1.83, -0.1, 20.78], [-1.83, -2.4, 20.78], [-3.65, -0.46, 20.78], [-1.83, -0.39, 22.65], [-1.83, -2.42, 24.38], [-1.83, -0.03, 24.39], [-3.65, -0.35, 24.79], [-1.83, -0.35, 26.37], [-7.31, 3.97, 26.77], [-3.65, -2.42, 26.78], [-3.65, -0.39, 28.5], [-3.65, -0.18, 30.32], [-3.65, -2.51, 30.51], [-1.83, -0.57, 30.41], [-7.51, 3.8, 32.41], [-4.89, -2.43, 33.81], [-4.37, -0.59, 33.86], [-2.85, -1.27, 35.14], [-5.6, -4.55, 7.18], [-3.59, -4.22, 7.58], [-3.72, 1.37, 7.35], [-7.31, -4.4, 9.32], [-7.44, -4.09, 11.19], [-3.74, 1.61, 11.19], [-5.54, -4.47, 11.2], [-3.65, -4.39, 13.06], [-3.65, 1.58, 14.78], [-7.31, -4.03, 14.79], [-5.48, -4.35, 15.19], [-7.31, -4.35, 16.77], [-5.48, -4.03, 17.17], [-5.48, -6.42, 17.18], [-5.48, -4.39, 18.9], [-5.48, -4.1, 20.78], [-5.48, -6.39, 20.78], [-7.31, -4.46, 20.78], [-5.48, -4.39, 22.65], [-5.48, -6.42, 24.38], [-5.48, -4.03, 24.39], [-7.31, -4.35, 24.79], [-5.48, -4.35, 26.37], [-3.65, -4.03, 26.77], [-3.65, 1.58, 26.78], [-7.31, -4.39, 28.5], [-7.3, -4.23, 30.31], [-3.66, 1.53, 30.47], [-5.49, -4.59, 30.38], [-3.85, -4.64, 32.41], [-3.64, 1.1, 34.69], [-7.31, -5.0, 34.42], [-5.26, -5.08, 34.99], [-9.26, -0.55, 7.18], [-7.24, -0.22, 7.58], [-3.72, -6.63, 7.35], [-3.66, -4.4, 9.32], [-3.78, -4.09, 11.19], [-3.74, -6.39, 11.19], [-9.19, -0.47, 11.2], [-7.31, -0.39, 13.06], [-3.65, -6.42, 14.78], [-3.65, -4.03, 14.79], [-9.14, -0.35, 15.19], [-3.65, -4.35, 16.77], [-9.14, -0.03, 17.17], [-9.14, -2.42, 17.18], [-9.14, -0.39, 18.9], [-9.14, -0.1, 20.78], [-9.14, -2.4, 20.78], [-3.65, -4.46, 20.78], [-9.14, -0.39, 22.65], [-9.14, -2.42, 24.38], [-9.14, -0.03, 24.39], [-3.65, -4.35, 24.79], [-9.14, -0.35, 26.37], [-7.31, -0.03, 26.77], [-3.65, -6.42, 26.78], [-3.65, -4.39, 28.5], [-3.64, -4.21, 30.34], [-3.64, -6.47, 30.36], [-9.13, -0.57, 30.47], [-7.18, -0.7, 32.36], [-10.79, -3.03, 35.03], [-5.08, -4.07, 33.39], [-8.59, -0.56, 35.18], [-6.48, -4.43, 46.48], [-5.88, -2.65, 44.07], [-6.48, -4.47, 41.48], [-5.74, -2.6, 39.15], [-6.26, -4.45, 36.88], [-4.2, -1.93, 46.48], [-3.59, -0.15, 44.07], [-4.2, -1.97, 41.48], [-3.41, -0.03, 38.76], [-4.25, -1.93, 36.57], [-1.91, 0.57, 46.48], [-4.96, -5.65, 44.07], [-1.91, 0.53, 41.48], [-4.71, -5.87, 38.92], [-1.85, 0.57, 35.66], [-3.28, -4.93, 46.48], [-2.68, -3.15, 44.07], [-3.28, -4.97, 41.48], [-2.6, -3.33, 38.83], [-3.2, -5.09, 35.99], [-8.31, 1.57, 46.48], [-7.7, 3.35, 44.07], [-8.31, 1.53, 41.48], [-7.82, 3.15, 38.74], [-8.6, 1.48, 35.92], [-9.68, -3.93, 46.48], [-9.07, -2.15, 44.07], [-9.68, -3.97, 41.48], [-9.05, -2.27, 39.03], [-9.41, -3.9, 36.44], [-7.39, -1.43, 46.48], [-6.79, 0.35, 44.07], [-7.39, -1.47, 41.48], [-6.68, 0.38, 38.97], [-7.34, -1.52, 36.62], [-5.11, 1.07, 46.48], [-8.16, -5.15, 44.07], [-5.11, 1.03, 41.48], [-8.2, -5.26, 39.05], [-5.18, 1.17, 36.3]], "largest_force_eV_per_A": 0.064}, "notes_on_the_results": {"known_limit": "The crystals have begun to react or mix, which the values include, where atoms have lost at least half of their shortest bonds to their own crystal and are bonded to the other: 2 O of V₂MoO₈ (from V to Zr). Against measurements of liquid metals on crystals with a gap, this method's works of separation did worse than predicting no change. They are those of ideal, clean faces, and can be many times the measured ones, above all on diamond, SiC and nitrides. Our DFT code often warns that a k-mesh, which is shifted off Γ, lacks the crystal's symmetry. For 107 bulk crystals with that warning, the HSE06 gaps were within 0.1 eV of VASP's. Its effect on the slabs is untested.", "warnings": ["Alone, the slab of V₂MoO₈ has states deep in its gap, as a face that isn't fully reconstructed does. Its bare levels, the dipole and the work may therefore be far from a real surface's.", "The Fermi level has reached r²SCAN's own conduction band, whose carriers hold it back, so the barriers are less sure. The edges are read just behind the relaxed atoms.", "A negative barrier's size isn't reliable, since the edges were corrected after the charge had settled, and the k-mesh misses the band's extremum. It means that there is little or no barrier, and that the other is about the gap.", "The interface has rearranged, moving an atom of O in V₂MoO₈ by 1.8 Å. The work includes that, and another search could end elsewhere."]}, "run_times": ["structure search with the learned potential PET-MAD and D3 (205 atoms): 663 s on 16 vCPUs (Intel Xeon).", "r²SCAN+rVV10 potentials and edges of a bulk crystal in our DFT code (11 atoms): 14 s on 16 vCPUs (Intel Xeon).", "HSE06 band edges of a bulk crystal in our DFT code (11 atoms): 19 s on 16 vCPUs (Intel Xeon).", "r²SCAN+rVV10 relaxation of a slab in our DFT code, 4 runs (165 to 205 atoms): 268 to 1,535 s each on 16 vCPUs (AMD EPYC).", "r²SCAN+rVV10 single point of a slab in our DFT code (205 atoms): 279 s on 60 vCPUs (AMD EPYC).", "r²SCAN+rVV10 single point of a slab in our DFT code (165 atoms): 288 s on 16 vCPUs (AMD EPYC).", "r²SCAN+rVV10 relaxation of a slab in our DFT code (40 atoms): 56 s on 16 vCPUs (AMD EPYC).", "r²SCAN+rVV10 single point of a slab in our DFT code (40 atoms): 146 s on 16 vCPUs (Intel Xeon)."]}